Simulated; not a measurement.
{"series": "On CaF₂(111), one Ca atom takes 2 of a neutral base", "what_changes": "the ligand", "about": "These values are gathered from the members' own records, and the series may have further members that aren't given here. A pair of members is compared in the methods that have both. The methods disagree on it if two put it in opposite orders, each by more than any stated margin, and it's otherwise too close to tell if one is within that margin. Signs are counted likewise. A percentage is null where the mean size is within the margin. Agreement between methods doesn't show that they're right.", "quantities": [{"quantity": "the energy of the whole removal from this site, in eV", "methods_and_checks": ["A model of a step in thermal atomic layer etching. Materials and reagents are varied systematically, so this pair needn't be a known or workable etch. Each value is the energy of its equation's right side less the left, so a large positive one is a very unfavourable step. What isn't in square brackets is a gas. Each gas is the one written molecule, though some would condense or form dimers, as those of Al and Ga do strongly. Plane-wave PAW DFT, with no zero-point terms. Learned potentials proposed the structures, r²SCAN+rVV10 converged them, and any other method is a single point on those. RPBE has no dispersion term, so can put a state that dispersion binds, as it does a large adsorbed molecule, far too high. This sort of step hasn't been checked against measurements on surfaces. With two or more ligands on the atom, one search alone can miss a far lower form. "], "members": [{"member": "CO", "note": "[surface] + 2 CO → [vacancy] + CaF₂(CO)₂.", "r²SCAN+rVV10": 5.78, "HSE06-D3(BJ)": 5.77, "rev-vdW-DF2": 5.22, "RPBE": 4.26, "ωB97M-V": 6.03}, {"member": "NH₃", "note": "[surface] + 2 NH₃ → [vacancy] + CaF₂(NH₃)₂.", "r²SCAN+rVV10": 4.69, "HSE06-D3(BJ)": 4.62, "rev-vdW-DF2": 4.18, "RPBE": 3.3, "ωB97M-V": 4.81}, {"member": "PMe₃", "note": "[surface] + 2 PMe₃ → [vacancy] + CaF₂(PMe₃)₂.", "r²SCAN+rVV10": 4.88, "HSE06-D3(BJ)": 4.76, "rev-vdW-DF2": 4.43, "RPBE": 3.64, "ωB97M-V": 5.07}, {"member": "py", "note": "[surface] + 2 pyridine → [vacancy] + CaF₂(py)₂.", "r²SCAN+rVV10": 4.5, "HSE06-D3(BJ)": 4.42, "rev-vdW-DF2": 4.0, "RPBE": 3.28, "ωB97M-V": 4.59}], "agreement": {"margin": 0.03, "all methods but RPBE": {"on_each_member's_sign": {"agree": 4, "disagree": 0}, "on_each_pair's_order": {"agree": 6, "disagree": 0}}, "all methods": {"on_each_member's_sign": {"agree": 4, "disagree": 0}, "on_each_pair's_order": {"agree": 5, "disagree": 0, "too_close_to_tell": 1}}, "HSE06-D3(BJ) against r²SCAN+rVV10": {"on_each_member's_sign": {"agree": 4, "disagree": 0}, "on_each_pair's_order": {"agree": 6, "disagree": 0}, "mean_difference": -0.07, "mean_absolute_difference_as_percent_of_the_mean_size": 1.4, "mean_absolute_difference_in_changes_between_members_as_percent_of_their_mean_size": 8.4}, "rev-vdW-DF2 against r²SCAN+rVV10": {"on_each_member's_sign": {"agree": 4, "disagree": 0}, "on_each_pair's_order": {"agree": 6, "disagree": 0}, "mean_difference": -0.505, "mean_absolute_difference_as_percent_of_the_mean_size": 10.2, "mean_absolute_difference_in_changes_between_members_as_percent_of_their_mean_size": 8.4}, "ωB97M-V against r²SCAN+rVV10": {"on_each_member's_sign": {"agree": 4, "disagree": 0}, "on_each_pair's_order": {"agree": 6, "disagree": 0}, "mean_difference": 0.162, "mean_absolute_difference_as_percent_of_the_mean_size": 3.3, "mean_absolute_difference_in_changes_between_members_as_percent_of_their_mean_size": 13.6}, "RPBE against r²SCAN+rVV10": {"on_each_member's_sign": {"agree": 4, "disagree": 0}, "on_each_pair's_order": {"agree": 5, "disagree": 0, "too_close_to_tell": 1}, "mean_difference": -1.34, "mean_absolute_difference_as_percent_of_the_mean_size": 27.1, "mean_absolute_difference_in_changes_between_members_as_percent_of_their_mean_size": 26.1}}}, {"quantity": "the energy of the whole removal from the bulk crystal, in eV", "methods_and_checks": ["A model of a step in thermal atomic layer etching. Materials and reagents are varied systematically, so this pair needn't be a known or workable etch. Each value is the energy of its equation's right side less the left, so a large positive one is a very unfavourable step. What isn't in square brackets is a gas. Each gas is the one written molecule, though some would condense or form dimers, as those of Al and Ga do strongly. Plane-wave PAW DFT, with no zero-point terms. Learned potentials proposed the structures, r²SCAN+rVV10 converged them, and any other method is a single point on those. RPBE has no dispersion term, so can put a state that dispersion binds, as it does a large adsorbed molecule, far too high. This sort of step hasn't been checked against measurements on surfaces. With two or more ligands on the atom, one search alone can miss a far lower form. "], "members": [{"member": "CO", "note": "[Ca's share of the crystal] + 2 CO → CaF₂(CO)₂.", "r²SCAN+rVV10": 3.84, "HSE06-D3(BJ)": 3.89, "rev-vdW-DF2": 3.43, "RPBE": 2.71, "ωB97M-V": 3.97}, {"member": "NH₃", "note": "[Ca's share of the crystal] + 2 NH₃ → CaF₂(NH₃)₂.", "r²SCAN+rVV10": 2.75, "HSE06-D3(BJ)": 2.74, "rev-vdW-DF2": 2.39, "RPBE": 1.75, "ωB97M-V": 2.75}, {"member": "PMe₃", "note": "[Ca's share of the crystal] + 2 PMe₃ → CaF₂(PMe₃)₂.", "r²SCAN+rVV10": 2.95, "HSE06-D3(BJ)": 2.88, "rev-vdW-DF2": 2.63, "RPBE": 2.08, "ωB97M-V": 3.01}, {"member": "py", "note": "[Ca's share of the crystal] + 2 pyridine → CaF₂(py)₂.", "r²SCAN+rVV10": 2.57, "HSE06-D3(BJ)": 2.53, "rev-vdW-DF2": 2.2, "RPBE": 1.73, "ωB97M-V": 2.53}], "agreement": {"margin": 0.03, "all methods but RPBE": {"on_each_member's_sign": {"agree": 4, "disagree": 0}, "on_each_pair's_order": {"agree": 6, "disagree": 0}}, "all methods": {"on_each_member's_sign": {"agree": 4, "disagree": 0}, "on_each_pair's_order": {"agree": 5, "disagree": 0, "too_close_to_tell": 1}}, "HSE06-D3(BJ) against r²SCAN+rVV10": {"on_each_member's_sign": {"agree": 4, "disagree": 0}, "on_each_pair's_order": {"agree": 6, "disagree": 0}, "mean_difference": -0.0175, "mean_absolute_difference_as_percent_of_the_mean_size": 1.4, "mean_absolute_difference_in_changes_between_members_as_percent_of_their_mean_size": 9.7}, "rev-vdW-DF2 against r²SCAN+rVV10": {"on_each_member's_sign": {"agree": 4, "disagree": 0}, "on_each_pair's_order": {"agree": 6, "disagree": 0}, "mean_difference": -0.365, "mean_absolute_difference_as_percent_of_the_mean_size": 12.1, "mean_absolute_difference_in_changes_between_members_as_percent_of_their_mean_size": 7.0}, "ωB97M-V against r²SCAN+rVV10": {"on_each_member's_sign": {"agree": 4, "disagree": 0}, "on_each_pair's_order": {"agree": 6, "disagree": 0}, "mean_difference": 0.0375, "mean_absolute_difference_as_percent_of_the_mean_size": 1.9, "mean_absolute_difference_in_changes_between_members_as_percent_of_their_mean_size": 14.2}, "RPBE against r²SCAN+rVV10": {"on_each_member's_sign": {"agree": 4, "disagree": 0}, "on_each_pair's_order": {"agree": 5, "disagree": 0, "too_close_to_tell": 1}, "mean_difference": -0.96, "mean_absolute_difference_as_percent_of_the_mean_size": 31.7, "mean_absolute_difference_in_changes_between_members_as_percent_of_their_mean_size": 24.9}}}]}